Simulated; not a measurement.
{"reaction": "ScCl3 + Al(N(CH3)2)3 → Sc(N(CH3)2)Cl2 + Al(N(CH3)2)2Cl", "what": "Exchange of ligands in the gas: Cl on Sc changes places with N(CH3)2 on the Al of Al(N(CH3)2)3.", "about": "One reaction of two uncharged molecules in the gas. The first is a precursor for atomic layer or chemical vapour deposition, a fragment of one or the product of its earlier exchanges, and the other a co-reactant, etchant, by-product or radical that it may meet. Such reactions run where doses overlap, and are only analogues of those on a surface. The reaction was listed by rule, so the same pair may react faster in another way, and its molecules may never have been made. Each is taken as a monomer, though some, such as BH3 and many of Al's, dimerise. Formulas show which atoms are joined, and no multiple bonds.", "method": {"program": "PySCF 2.15.1, in Gaussian basis sets with density fitting. Elements beyond Kr have scalar-relativistic core potentials, and lighter ones no relativity.", "search": "The learned potential OrbMol-v2 searched each molecule's shapes, conformers and spins. It sought the path from random guesses with the bonds half made, and by drawing the free molecules together, and followed each saddle down on both sides. Isomers of one complex are taken to interconvert freely.", "structures": "The lowest few forms of each molecule and the lowest path's saddles were relaxed in ωB97X-D3(BJ), in def2-TZVP with def2-SVP on C and H. So were that path's intermediates, and the reactants' complex and the deepest one where the potential binds them by over 34 kJ/mol, in one whole spin. That functional also gave the harmonic vibrations (by finite differences), the dipoles, the Mayer bond orders and the Hirshfeld charges, whose free atoms are spherical, spin-restricted Hartree–Fock ones.", "energies": "Single points on those structures in def2-TZVPD, with no counterpoise correction. ωB97M-V is the main method, and each molecule has the spin that is lowest in it. Open shells are unrestricted, and so is a singlet saddle, pair's complex or molecule with a partly filled d shell, where ωB97X-D3(BJ) finds that lower. Those states were tested for stability only in that functional, from which the others start. The d⁰ molecules of Cr, Ru and Os were tested too, unless a doubt says otherwise, but are taken as open shells only where all four functionals prefer that by 8 kJ/mol or more, since exact exchange favours it. Other singlet molecules are restricted and untested. r²SCAN has no exact exchange, and usually puts barriers too low. Spin–orbit coupling is left out, but for the levels of free O, OH and halogen atoms, which are from separate first-order PBE0 runs in our DFT code.", "thermal_terms": "Ideal gases at 1 bar, of rigid rotors with unscaled harmonic vibrations, each in one conformer. The entropy of modes under about 100 cm⁻¹ is damped by Grimme's formula. All the methods share these terms.", "rates": "Transition-state theory from the free reactants over each saddle, with Eckart's tunnelling. That is in series with their meeting, as hard spheres 5 Å across, and with the products' parting, by detailed balance with such a meeting (or for a single product, with its falling apart at kT/h). They're forward rates, in the limit of high pressure, with any complex in a steady state. An error of 10 kJ/mol changes one eightfold at 300 °C. The shared entropies' error can be tenfold too, and isn't in the spread."}, "known_errors": ["Against measurements on small molecules, ωB97M-V missed three of our five marks. Its reaction enthalpies are off by 7 kJ/mol on average (8%) in 27 cases with no transition metal, which passed, and by 20 (24%) in 14 with one, which missed. Its 16 rates of abstraction are off threefold on average, which passed. Its 12 other rates are off twentyfold, and their changes between like cases by 106%, which missed. The worst are its only two of transition metals: Ti(NMe2)4 with NH3 is ten million times too slow, for no known reason, and Fe(CO)4 with H2, which changes spin, 20,000 times too fast. Its 20 activation energies are off by 7 kJ/mol (42%), which missed. In that order CCSD(T), which lacks that Ti case, is off by 6%, 16%, elevenfold, eightfold and 21%. Four more cases have no calculated rate. Nearly all the rates are of silanes and germanes, and none is of Mo, W, Ru, Rh or Ir, nor of an exchange between centres, a silylation, an addition to an oxo or a transfer of O.", "In 47 random cases with a rate, most of them small, a separate search from other random starts gave one over ten times higher in 1 (2%), by 300,000 times, and over ten times lower in 2.", "DFT refines only the potential's lowest saddle for a stage, unless that fails. "], "molecules": {"ScCl3": {"spin": "singlet", "reacting_bonds": ["Sc–Cl 2.27 Å, order 1.09"], "charges_e": ["Sc +0.70"], "dipole_D": 0.01, "symmetry_number": 6}, "Al(N(CH3)2)3": {"spin": "singlet", "reacting_bonds": ["Al–N 1.78 Å, order 1.11"], "charges_e": ["Al +0.58"], "dipole_D": 0.0, "symmetry_number": 6}, "Sc(N(CH3)2)Cl2": {"spin": "singlet", "reacting_bonds": ["Sc–N 1.93 Å, order 1.08"], "charges_e": ["Sc +0.68"], "dipole_D": 3.51, "symmetry_number": 2}, "Al(N(CH3)2)2Cl": {"spin": "singlet", "reacting_bonds": ["Al–Cl 2.10 Å, order 1.13"], "charges_e": ["Al +0.57"], "dipole_D": 2.26, "symmetry_number": 2}}, "reaction_enthalpy_at_298_K_kJ_mol": {"ωB97M-V": -1.8, "PW6B95-D3(BJ)": -2.6, "PBE0-D3(BJ)": -5.8, "r²SCAN-D4": -4.3, "range": "4.0 kJ/mol, of values near zero", "signs": "too near zero to tell"}, "of_which_zero_point_kJ_mol": 0.0, "reaction_entropy_at_298_K_J_mol_K": 24.2, "ωB97M-V_reaction_free_energy_at_1_bar_kJ_mol": {"100 °C": -10.7, "200 °C": -13.0, "300 °C": -15.2, "400 °C": -17.5}, "paths": [{"whole_spin": "singlet", "tries": 88, "path": "The lowest found. A lower one may exist.", "stages": [{"no_barrier": "On the potential the free reactants can fall together into the products' complex with no barrier. ωB97X-D3(BJ) single points at 25 places on that approach, from +4 to -301 kJ/mol over those molecules in their lowest spins, show none over 4 kJ/mol, though one between two of them wouldn't show, and that functional and basis tend to bind more than ωB97M-V does."}], "lowest_complexes_found": [{"what": "the products' complex", "enthalpy_over_the_free_reactants_at_298_K_kJ_mol": {"ωB97M-V": -255.1, "PW6B95-D3(BJ)": -253.0, "PBE0-D3(BJ)": -257.7, "r²SCAN-D4": -249.2, "range": "8.5 kJ/mol, 3% of their mean size", "signs": "agree"}, "entropy_at_298_K_J_mol_K": -192.7, "parting": ["Sc–Cl 4.55 Å, order 0.00", "Al–N 1.95 Å, order 0.61"], "forming": ["Sc–N 2.13 Å, order 0.60", "Al–Cl 2.13 Å, order 1.16"], "other_bonds_between_the_two": ["Sc–N 2.13 Å, order 0.60"], "charge_on_the_first_reactants_atoms_e": -0.25}]}], "rates": {"no_saddle": "The methods enter only by the reaction's free energy, so their agreement says nothing of the rate's error.", "°C": [100, 200, 300, 400], "log10_rate_constant_cm3_per_molecule_and_s": {"hard spheres": [-9.6, -9.6, -9.5, -9.5]}, "ωB97M-V_log10_chance_per_collision": [0.0, 0.0, 0.0, 0.0], "ωB97M-V_limited_at_300_°C_by": "the reactants' meeting, so this is only a ceiling, and the need to line up can make the real rate far lower"}, "doubts": ["Some of these results are doubtful; see the notes after them."], "notes_on_the_results": {"doubts": ["At 100 °C and 1 bar a complex's free energy in ωB97M-V is 172 kJ/mol under both the free reactants' and the products'. So once collisions have cooled it the pair can be held there, and the products may come far more slowly than this rate, which counts only free reactants."]}, "run_times": ["search over shapes, conformers and spins, with the learned potential OrbMol-v2, 3 runs (4 to 20 atoms): 12 to 57 s each on 4 vCPUs (AMD EPYC).", "ωB97X-D3(BJ) relaxations and vibrations, and single points in four functionals, in PySCF, 3 runs (4 to 20 atoms): 77 to 1,005 s each on 8 vCPUs (AMD EPYC).", "search over shapes, conformers and spins, with the learned potential OrbMol-v2 (28 atoms): 123 s on 16 vCPUs (AMD EPYC).", "ωB97X-D3(BJ) relaxations and vibrations, and single points in four functionals, in PySCF (28 atoms): 1,302 s on 16 vCPUs (AMD EPYC).", "search for a reaction's path, with the learned potential OrbMol-v2 (32 atoms): 722 s on 16 vCPUs (Intel Xeon).", "ωB97X-D3(BJ) single points along a path, in PySCF (32 atoms): 1,587 s on 32 vCPUs (Intel Xeon).", "ωB97X-D3(BJ) relaxation of a complex, its vibrations, and single points in four functionals, in PySCF (32 atoms): 4,385 s on 32 vCPUs (AMD EPYC)."]}